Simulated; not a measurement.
{"material": "P-3m1 SrMg₂Bi₂(0001) on P6₃/mmc WS₂(0001)", "family": "junctions of semiconductors and insulators", "design": {"substrate": "WS2", "film": "SrMg2Bi2", "fit": 1}, "method": "One abrupt interface between two stoichiometric slabs in vacuum, at 0 K, with the film strained to the substrate. Indices are on the axes of each space group's standard setting. Each crystal was relaxed beforehand in r²SCAN+rVV10 in VASP. The learned potential PET-MAD ranked its faces and endings, and with D3 chose the arrangement, and but for magnetic metals and some other magnets set the film's thinning and inner displacements and each slab's far face, which DFT holds as they are. r²SCAN+rVV10 in our DFT code (PAW, 480 eV, dipole correction) relaxed up to 6 Å on each side of the interface, and the same atoms of each slab alone, for up to three pairs of endings. The values are those of the pair with the highest work of separation less the cost of its two cuts, which is the potential's less what the bare slabs gain in DFT. Band edges are those of the unstrained bulk crystals in HSE06, plus any spin–orbit shift, lined up by the atoms' potentials in each slab's middle, and followed to the interface along any field there. The spin–orbit shifts of SrMg₂Bi₂ are HSE06's own, on that build. They're how far the whole zone's edges move, against the mean potential, when the coupling is turned on. The spin–orbit shifts of WS₂ are from r²SCAN in VASP.", "check_against_measurements": {"summary": "The valence offsets were compared with published measurements on 103 pairs, whatever face was measured, and the conduction offsets on 40, many of them derived from measured gaps. They were 0.91 and 0.93 eV off (root mean square). Half of the valence offsets were within 0.38 eV, but 19 missed by over 1 eV, and the worst by 3.9 eV. Sorted afterwards, those with a face that is said to be made neutral by a partly filled plane, or with a warning of a field, did no better than predicting no change, and those with a gap of over 6 eV were about 1.2 eV off. The work and the dipole are unchecked. About a fifth of the library was added after this comparison: most of its magnets, ordered alloys and semimetals, every crystal of over 24 atoms, and those with Pr, Nd or a noble gas.", "properties": {"valence offset": {"bar": "missed, with a mean error in a change of 0.92 eV, against a bar of 0.35 and 1.76 for predicting no change", "least_change_taken_as_resolved": "0.95 eV"}, "conduction offset": {"bar": "missed, with a mean error in a change of 0.70 eV, against a bar of 0.35 and 1.42 for predicting no change", "least_change_taken_as_resolved": "0.95 eV"}}}, "warnings": ["Nothing tests how far the two crystals would react in time, or whether this interface could be grown. Other faces, endings or oxygen contents can give very different values."], "caution": "Some of these results are doubtful; see the notes after them.", "substrate": {"formula": "WS2", "space_group": "P6_3/mmc", "lattice_lengths_A": [3.167, 3.167, 12.419], "face": "(0001)", "cells_in_the_ending": 1, "outer_planes_before_relaxing": "S, W at 1.6 Å", "on_the_relaxed_bare_face": "each element's outermost atom lies at a depth of 0.0 Å for S and 1.6 Å for W", "hse06_gap_eV": 1.5, "r2scan_rvv10_gap_without_spin_orbit_coupling_eV": 1.11, "spin_orbit_coupling_included": true, "bare_ionisation_energy_eV": 5.46, "bare_electron_affinity_eV": 3.96}, "film": {"formula": "SrMg2Bi2", "space_group": "P-3m1", "lattice_lengths_A": [4.796, 4.796, 7.939], "face": "(0001)", "cells_in_the_ending": 1, "outer_planes_before_relaxing": "Mg, Bi at 1.0 Å, Sr at 3.0 Å", "on_the_relaxed_bare_face": "each element's outermost atom lies at a depth of 0.0 Å for Mg, 0.6 Å for Bi and 2.7 Å for Sr", "note": "The lattice lengths are the unstrained crystal's, and the bare levels the strained film's.", "hse06_gap_eV": 0.48, "r2scan_rvv10_gap_without_spin_orbit_coupling_eV": 1.14, "spin_orbit_coupling_included": true, "bare_ionisation_energy_eV": 3.47, "bare_electron_affinity_eV": 2.99}, "fit": "3 cells of SrMg₂Bi₂(0001) on 7 of WS₂(0001), with [1-100] along [5-4-10], in 60.8 Å² and 129 atoms; the film is strained by +0.9% and +0.9% in the plane and −0.5% along its normal", "values": {"valence_offset_eV": null, "conduction_offset_eV": null, "work_of_separation_J_per_m2": 0.38, "shortest_distance_across_A": 2.79, "interface_dipole_eV": null, "alignment": null}, "standard_errors": {}, "definitions": {"valence_offset_eV": "The film's valence edge less the substrate's.", "conduction_offset_eV": "The film's conduction edge less the substrate's.", "work_of_separation_J_per_m2": "The energy to part the interface into two relaxed slabs, with the film still strained.", "shortest_distance_across_A": "The shortest distance between an atom of the substrate and one of the film.", "interface_dipole_eV": "How far joining raises the film's levels against the substrate's, from where a common vacuum level puts them."}, "search": ["the learned potential PET-MAD, with D3's dispersion, relaxed 32 placings, and has a work of separation of 0.63 J/m² for this one", "WS₂ ends, before relaxing and in one cell of its face, in S, W at 1.6 Å", "SrMg₂Bi₂ ends, before relaxing and in one cell of its face, in Mg, Bi at 1.0 Å, Sr at 3.0 Å"], "other_endings": [], "bonding": "shortest distance across 2.79 Å (Mg–S, the film's atom first); contacts within 1.17 times their covalent radii and 0.7 Å of both atoms' shortest: Mg–S 3.3 per nm² at 2.79–2.86 Å", "structure": {"cell_A": [[-1.584, 8.229, 0.0], [-6.335, -5.486, 0.0], [0.0, 0.0, 60.48]], "symbols": "S W S S W S S W S S W S S W S S W S S W S S W S S W S S W S S W S S W S S W S S W S S W S S W S S W S S W S S W S S W S S W S S W S S W S S W S S W S S W S S W S S W S Mg Bi Sr Bi Mg Mg Bi Sr Bi Mg Mg Bi Sr Bi Mg Mg Bi Sr Bi Mg Mg Bi Sr Bi Mg Mg Bi Sr Bi Mg Mg Bi Sr Bi Mg Mg Bi Sr Bi Mg Mg Bi Sr Bi Mg", "substrate_atoms": 84, "positions_from_the_learned_potential_A": [[-3.17, -1.83, 7.43], [-4.75, -0.92, 8.99], [-3.17, -1.83, 10.56], [-4.75, -0.91, 13.61], [-3.17, -1.83, 15.17], [-4.75, -0.91, 16.73], [-3.17, -1.83, 19.82], [-4.75, -0.91, 21.38], [-3.17, -1.83, 22.94], [-4.76, -0.93, 26.01], [-3.16, -1.82, 27.58], [-4.75, -0.87, 29.13], [-4.75, 0.91, 7.43], [-6.34, 1.83, 8.99], [-4.75, 0.91, 10.56], [-6.33, 1.83, 13.61], [-4.75, 0.91, 15.17], [-6.33, 1.83, 16.73], [-4.75, 0.91, 19.82], [-6.33, 1.83, 21.38], [-4.75, 0.91, 22.94], [-6.35, 1.84, 25.99], [-4.76, 0.93, 27.53], [-6.32, 1.83, 29.12], [-1.58, 0.91, 7.43], [-3.17, 1.83, 8.99], [-1.58, 0.91, 10.56], [-3.17, 1.83, 13.61], [-1.58, 0.91, 15.17], [-3.17, 1.83, 16.73], [-1.58, 0.91, 19.82], [-3.17, 1.83, 21.38], [-1.58, 0.91, 22.94], [-3.16, 1.83, 25.97], [-1.59, 0.91, 27.55], [-3.18, 1.83, 29.08], [-3.17, 3.66, 7.43], [-4.75, 4.57, 8.99], [-3.17, 3.66, 10.56], [-4.75, 4.57, 13.61], [-3.17, 3.66, 15.17], [-4.75, 4.57, 16.73], [-3.17, 3.66, 19.82], [-4.75, 4.57, 21.38], [-3.17, 3.66, 22.94], [-4.75, 4.59, 26.0], [-3.16, 3.66, 27.54], [-4.72, 4.57, 29.13], [-6.33, 3.66, 7.43], [-6.34, -3.66, 8.99], [-6.33, 3.66, 10.56], [-6.33, -3.66, 13.61], [-6.33, 3.66, 15.17], [-6.33, -3.66, 16.73], [-6.33, 3.66, 19.82], [-6.33, -3.66, 21.38], [-6.33, 3.66, 22.94], [-6.33, -3.65, 26.02], [-6.32, 3.66, 27.57], [-6.34, -3.68, 29.14], [-6.33, -1.83, 7.43], [-1.58, 4.57, 8.99], [-6.33, -1.83, 10.56], [-1.58, 4.57, 13.61], [-6.33, -1.83, 15.17], [-1.58, 4.57, 16.73], [-6.33, -1.83, 19.82], [-1.58, 4.57, 21.38], [-6.33, -1.83, 22.94], [-1.57, 4.58, 26.0], [-6.34, -1.82, 27.6], [-1.61, 4.57, 29.14], [-1.58, 6.4, 7.43], [-1.58, -0.92, 8.99], [-1.58, 6.4, 10.56], [-1.58, -0.91, 13.61], [-1.58, 6.4, 15.17], [-1.58, -0.91, 16.73], [-1.58, 6.4, 19.82], [-1.58, -0.91, 21.38], [-1.58, 6.4, 22.94], [-1.59, -0.92, 26.0], [-1.59, 6.4, 27.57], [-1.58, -0.9, 29.14], [-7.54, 1.0, 53.05], [-3.31, 4.66, 52.5], [-2.26, -0.83, 50.39], [-7.53, 1.0, 48.38], [-3.31, 4.66, 47.42], [-7.53, 1.0, 45.43], [-3.31, 4.66, 44.48], [-2.26, -0.83, 42.48], [-7.53, 1.0, 40.48], [-3.31, 4.66, 39.53], [-7.53, 1.0, 37.53], [-3.31, 4.66, 36.58], [-2.24, -0.82, 34.51], [-7.54, 1.01, 32.6], [-3.33, 4.69, 31.65], [-2.79, 1.92, 53.05], [-4.9, 0.09, 52.5], [-5.43, 2.83, 50.39], [-2.78, 1.92, 48.38], [-4.89, 0.09, 47.42], [-2.78, 1.92, 45.43], [-4.9, 0.09, 44.48], [-5.42, 2.83, 42.48], [-2.78, 1.92, 40.48], [-4.89, 0.09, 39.53], [-2.78, 1.92, 37.53], [-4.9, 0.09, 36.58], [-5.42, 2.82, 34.52], [-2.8, 1.93, 32.6], [-4.9, -0.0, 31.72], [-4.37, -2.65, 53.05], [-6.48, -4.48, 52.5], [-7.01, -1.75, 50.39], [-4.37, -2.66, 48.38], [-6.48, -4.48, 47.42], [-4.37, -2.66, 45.43], [-6.48, -4.48, 44.48], [-7.01, -1.74, 42.48], [-4.37, -2.66, 40.48], [-6.48, -4.48, 39.53], [-4.37, -2.66, 37.53], [-6.48, -4.48, 36.58], [-7.02, -1.73, 34.53], [-4.36, -2.67, 32.7], [-6.47, -4.42, 31.72]], "relaxed_positions_A": [[-3.17, -1.83, 7.43], [-4.75, -0.92, 8.99], [-3.17, -1.83, 10.56], [-4.75, -0.91, 13.61], [-3.17, -1.83, 15.17], [-4.75, -0.91, 16.73], [-3.17, -1.83, 19.82], [-4.75, -0.91, 21.38], [-3.17, -1.83, 22.94], [-4.75, -0.92, 26.03], [-3.16, -1.83, 27.59], [-4.74, -0.89, 29.16], [-4.75, 0.91, 7.43], [-6.34, 1.83, 8.99], [-4.75, 0.91, 10.56], [-6.33, 1.83, 13.61], [-4.75, 0.91, 15.17], [-6.33, 1.83, 16.73], [-4.75, 0.91, 19.82], [-6.33, 1.83, 21.38], [-4.75, 0.91, 22.94], [-6.34, 1.84, 26.01], [-4.74, 0.93, 27.55], [-6.32, 1.83, 29.15], [-1.58, 0.91, 7.43], [-3.17, 1.83, 8.99], [-1.58, 0.91, 10.56], [-3.17, 1.83, 13.61], [-1.58, 0.91, 15.17], [-3.17, 1.83, 16.73], [-1.58, 0.91, 19.82], [-3.17, 1.83, 21.38], [-1.58, 0.91, 22.94], [-3.16, 1.83, 25.98], [-1.59, 0.91, 27.57], [-3.17, 1.83, 29.11], [-3.17, 3.66, 7.43], [-4.75, 4.57, 8.99], [-3.17, 3.66, 10.56], [-4.75, 4.57, 13.61], [-3.17, 3.66, 15.17], [-4.75, 4.57, 16.73], [-3.17, 3.66, 19.82], [-4.75, 4.57, 21.38], [-3.17, 3.66, 22.94], [-4.75, 4.58, 26.02], [-3.16, 3.65, 27.55], [-4.72, 4.56, 29.15], [-6.33, 3.66, 7.43], [-6.34, -3.66, 8.99], [-6.33, 3.66, 10.56], [-6.33, -3.66, 13.61], [-6.33, 3.66, 15.17], [-6.33, -3.66, 16.73], [-6.33, 3.66, 19.82], [-6.33, -3.66, 21.38], [-6.33, 3.66, 22.94], [-6.32, -3.65, 26.03], [-6.32, 3.65, 27.59], [-6.34, -3.68, 29.16], [-6.33, -1.83, 7.43], [-1.58, 4.57, 8.99], [-6.33, -1.83, 10.56], [-1.58, 4.57, 13.61], [-6.33, -1.83, 15.17], [-1.58, 4.57, 16.73], [-6.33, -1.83, 19.82], [-1.58, 4.57, 21.38], [-6.33, -1.83, 22.94], [-1.56, 4.58, 26.02], [-6.33, -1.82, 27.6], [-1.6, 4.57, 29.16], [-1.58, 6.4, 7.43], [-1.58, -0.92, 8.99], [-1.58, 6.4, 10.56], [-1.58, -0.91, 13.61], [-1.58, 6.4, 15.17], [-1.58, -0.91, 16.73], [-1.58, 6.4, 19.82], [-1.58, -0.91, 21.38], [-1.58, 6.4, 22.94], [-1.58, -0.92, 26.02], [-1.58, 6.4, 27.59], [-1.58, -0.91, 29.16], [-7.56, 0.99, 53.15], [-3.33, 4.65, 52.6], [-2.28, -0.84, 50.49], [-7.55, 0.99, 48.48], [-3.33, 4.65, 47.52], [-7.55, 0.99, 45.53], [-3.33, 4.65, 44.58], [-2.27, -0.84, 42.58], [-7.55, 0.99, 40.58], [-3.33, 4.65, 39.63], [-7.55, 0.99, 37.63], [-3.33, 4.65, 36.68], [-2.27, -0.84, 34.68], [-7.56, 1.0, 32.57], [-3.36, 4.66, 31.85], [-2.8, 1.91, 53.15], [-4.92, 0.08, 52.6], [-5.44, 2.82, 50.49], [-2.8, 1.91, 48.48], [-4.91, 0.08, 47.52], [-2.8, 1.9, 45.53], [-4.91, 0.08, 44.58], [-5.44, 2.82, 42.58], [-2.8, 1.91, 40.58], [-4.91, 0.08, 39.63], [-2.8, 1.9, 37.63], [-4.91, 0.08, 36.68], [-5.45, 2.81, 34.68], [-2.81, 1.9, 32.59], [-4.92, 0.02, 31.86], [-4.39, -2.66, 53.15], [-6.5, -4.49, 52.6], [-7.03, -1.76, 50.49], [-4.39, -2.67, 48.48], [-6.5, -4.5, 47.52], [-4.39, -2.67, 45.53], [-6.5, -4.5, 44.58], [-7.03, -1.75, 42.58], [-4.39, -2.67, 40.58], [-6.5, -4.5, 39.63], [-4.39, -2.67, 37.63], [-6.5, -4.5, 36.68], [-7.03, -1.74, 34.68], [-4.38, -2.68, 32.67], [-6.49, -4.45, 31.84]], "largest_force_eV_per_A": 0.022}, "notes_on_the_results": {"warnings": ["The comparison with measurements had no search of the whole zone, and took every spin–orbit shift from r²SCAN, so it doesn't test how the edges of SrMg₂Bi₂ are found here."], "why_null": "Values of valence_offset_eV, conduction_offset_eV, interface_dipole_eV and alignment that aren't known to be sound are left out."}, "run_times": ["structure search with the learned potential PET-MAD and D3 (129 atoms): 110 s on 16 vCPUs (AMD EPYC).", "r²SCAN+rVV10 potentials and edges of a bulk crystal in our DFT code, 2 runs (5 to 6 atoms): 5 to 7 s each on 16 vCPUs (AMD EPYC).", "HSE06 band edges of a bulk crystal in our DFT code, 2 runs (5 to 6 atoms): 10 s each on 16 vCPUs (AMD EPYC).", "r²SCAN+rVV10 relaxation of a slab in our DFT code, 3 runs (45 to 129 atoms): 22 to 162 s each on 16 vCPUs (AMD EPYC).", "r²SCAN+rVV10 single point of a slab in our DFT code, 3 runs (45 to 129 atoms): 33 to 285 s each on 16 vCPUs (AMD EPYC, Intel Xeon).", "HSE06 band edges of WS₂, at listed points and over the zone, in our DFT code (6 atoms): 9 s on 16 vCPUs (AMD EPYC).", "HSE06 band edges of SrMg₂Bi₂, at listed points and over the zone, in our DFT code (5 atoms): 22 s on 16 vCPUs (Intel Xeon).", "HSE06 band edges of SrMg₂Bi₂ over the zone, without and with spin–orbit coupling, each started from r²SCAN, in our DFT code (5 atoms): 219 s on 16 vCPUs (Intel Xeon)."]}